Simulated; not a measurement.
{"formula": "Tl2USi4O12", "space_group": "C2/c", "property": "Bader charges", "method": {"name": "r²SCAN, with Bader's analysis of the density", "program": "our DFT code", "known_error": "In our tests on over 100 crystals, our DFT code's and VASP's mean charges of an element differed by 0.01 e in the median, and by about 0.3 e at most, in perchlorates, where our DFT code's match a calculation with all the electrons."}, "notes": ["Sites are numbered by element in the order of the structure's list, and are given only where an element's atoms differ by 0.05 e or more.", "A Bader charge is not an oxidation state: in a salt it's usually smaller, and in an alloy it also counts how the atoms share the space.", "Our own script averages the atoms' charges, and gives any maximum of the density on a bond between two like atoms of a non-metal or metalloid to those atoms.", "The values leave out spin–orbit coupling.", "The remaining notes are on the crystal's structure and ground state.", "Where empty 5f levels set the gap, that in r²SCAN can be far narrower than a hybrid functional's, and we haven't tested it against measurement.", "With spin–orbit coupling a gap in r²SCAN is usually too narrow, so it needn't be nearer the real one than the gap without."], "structure": {"cell": {"a": 18.099, "b": 6.922, "c": 11.931, "beta": 125.4}, "sites": [["Tl", "8f", 0.1964, 0.2323, 0.6114], ["U", "4c", 0.25, 0.25, 0], ["Si", "8f", 0.0458, 0.1944, -0.0082], ["Si", "8f", 0.0709, 0.4736, 0.2204], ["O", "4a", 0, 0, 0], ["O", "4e", 0, 0.3884, 0.25], ["O", "8f", 0.0324, 0.3221, 0.6386], ["O", "8f", 0.0823, 0.3206, 0.1293], ["O", "8f", 0.1282, 0.1386, 0.9832], ["O", "8f", 0.1697, 0.499, 0.8616], ["O", "8f", 0.223, 0.1023, 0.8524]], "relaxed_in": "r²SCAN", "starting_structure": "a guess, made by putting other elements into another crystal's structure, and relaxing or resizing it with learned potentials"}, "values": {"mean_charges_e": {"Tl": 0.84, "U": 3.09, "Si": 3.35, "O": -1.51}, "charges_of_unlike_sites_e": {"O1": -1.69, "O2": -1.69, "O3": -1.7, "O4": -1.7, "O5": -1.5, "O6": -1.5, "O7": -1.0}, "mean_basin_volumes_Å3": {"Tl": 31.0, "U": 14.6, "Si": 2.7, "O": 17.3}}, "ground_state": {"method": "r²SCAN", "program": "our DFT code", "energy_above_hull_meV_per_atom": 0, "magnetic_order": "none"}, "notes_on_the_results": {"notes": ["The basins leave out 3% of the cell, where the density is under 0.001 electrons per bohr³."]}, "run_times": {"this_property": ["Our DFT code, r²SCAN single point with Bader charges (38 atoms, 72 k-points): 37 s on 16 vCPUs (Intel Xeon)."]}}